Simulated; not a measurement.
{"material": "P4/nmm Bi₂OS₂(001) on Fd-3m CoAl₂O₄(100)", "family": "junctions of semiconductors and insulators", "design": {"substrate": "CoAl2O4", "film": "Bi2OS2", "fit": 1}, "method": "One abrupt interface between two stoichiometric slabs in vacuum, at 0 K, with the film strained to the substrate. Indices are on the axes of each space group's standard setting. Each crystal was relaxed beforehand in r²SCAN+rVV10 in VASP. The learned potential PET-MAD ranked its faces and endings, and with D3 chose the arrangement, and but for magnetic metals and some other magnets set the film's thinning and inner displacements and each slab's far face, which DFT holds as they are. r²SCAN+rVV10 in our DFT code (PAW, 480 eV, dipole correction) relaxed up to 6 Å on each side of the interface, and the same atoms of each slab alone, for up to three pairs of endings. The values are those of the pair with the highest work of separation less the cost of its two cuts, which is the potential's less what the bare slabs gain in DFT. That pair's bare substrate is then looked up in a table, made once beforehand, of the slabs that this library's calculations relaxed for the same cut of that face. The lowest in the same cell and on the same k-mesh is taken, unless one on another mesh, or in a smaller cell that tiles this one, is clearly lower. Any with more paired anions is passed over. The table's slab is run as it stands, in this cell and on this k-mesh, and here it's 0.10 J/m² lower than the search's own. So the work of separation, the substrate's bare levels and the dipole are that slab's. The bare film is the search's own, and may not be its lowest. The field that carries the joined cell's band edges to the interface is still fitted with the search's own slab. Band edges are those of the unstrained bulk crystals in HSE06, plus any spin–orbit shift, lined up by the atoms' potentials in each slab's middle, and followed to the interface along any field there. The spin–orbit shifts of Bi₂OS₂ are HSE06's own, on that build. They're how far the whole zone's edges move, against the mean potential, when the coupling is turned on.", "check_against_measurements": {"summary": "The valence offsets were compared with published measurements on 103 pairs, whatever face was measured, and the conduction offsets on 40, many of them derived from measured gaps. They were 0.91 and 0.93 eV off (root mean square). Half of the valence offsets were within 0.38 eV, but 19 missed by over 1 eV, and the worst by 3.9 eV. Sorted afterwards, those with a face that is said to be made neutral by a partly filled plane, or with a warning of a field, did no better than predicting no change, and those with a gap of over 6 eV were about 1.2 eV off. The work and the dipole are unchecked. About a fifth of the library was added after this comparison: most of its magnets, ordered alloys and semimetals, every crystal of over 24 atoms, and those with Pr, Nd or a noble gas.", "properties": {"valence offset": {"bar": "missed, with a mean error in a change of 0.92 eV, against a bar of 0.35 and 1.76 for predicting no change", "least_change_taken_as_resolved": "0.95 eV"}, "conduction offset": {"bar": "missed, with a mean error in a change of 0.70 eV, against a bar of 0.35 and 1.42 for predicting no change", "least_change_taken_as_resolved": "0.95 eV"}}}, "known_limit": "Our DFT code often warns that a k-mesh, which is shifted off Γ, lacks the crystal's symmetry. For 107 bulk crystals with that warning, the HSE06 gaps were within 0.1 eV of VASP's. Its effect on the slabs is untested.", "warnings": ["HSE06 can miss a magnet's gap by over 1 eV. It makes those of iron(III)'s and chromium(III)'s oxides too wide, and those of manganese(II)'s compounds too narrow.", "Nothing tests how far the two crystals would react in time, or whether this interface could be grown. Other faces, endings or oxygen contents can give very different values."], "caution": "Some of these results are doubtful; see the notes after them.", "substrate": {"formula": "CoAl2O4", "space_group": "Fd-3m", "lattice_lengths_A": [8.068, 8.068, 8.068], "face": "(100)", "cells_in_the_ending": 1, "outer_planes_before_relaxing": "AlO₂, Co at 1.1 Å, Al₂O₄ at 2.1 Å (the cut goes through a plane of Al₂O₄, and leaves it partly filled, with AlO₂)", "on_the_relaxed_bare_face": "each element's outermost atom lies at a depth of 0.0 Å for O, 0.6 Å for Al and 1.1 Å for Co", "space_group_note": "The group is that without the spins. The cell was relaxed in a magnetic order of lower symmetry.", "hse06_gap_eV": 5.09, "r2scan_rvv10_gap_without_spin_orbit_coupling_eV": 2.26, "spin_orbit_coupling_included": false, "bare_ionisation_energy_eV": null, "bare_electron_affinity_eV": null}, "film": {"formula": "Bi2OS2", "space_group": "P4/nmm", "lattice_lengths_A": [3.951, 3.951, 13.92], "face": "(001)", "cells_in_the_ending": 1, "outer_planes_before_relaxing": "S, Bi at 0.4 Å, S at 2.9 Å", "on_the_relaxed_bare_face": "each element's outermost atom lies at a depth of 0.0 Å for S, 0.3 Å for Bi and 5.3 Å for O", "note": "The lattice lengths are the unstrained crystal's, and the bare levels the strained film's.", "hse06_gap_eV": 0.66, "r2scan_rvv10_gap_without_spin_orbit_coupling_eV": 1.16, "spin_orbit_coupling_included": true, "bare_ionisation_energy_eV": 5.48, "bare_electron_affinity_eV": 4.82}, "fit": "2 cells of Bi₂OS₂(001) on 1 of CoAl₂O₄(100), with [110] along [011], in 32.5 Å² and 103 atoms; the film is strained by +2.1% and +2.1% in the plane and −1.4% along its normal", "values": {"valence_offset_eV": null, "conduction_offset_eV": null, "work_of_separation_J_per_m2": null, "shortest_distance_across_A": null, "interface_dipole_eV": null, "alignment": null}, "standard_errors": {}, "definitions": {"valence_offset_eV": "The film's valence edge less the substrate's.", "conduction_offset_eV": "The film's conduction edge less the substrate's.", "work_of_separation_J_per_m2": "The energy to part the interface into two relaxed slabs, with the film still strained.", "shortest_distance_across_A": "The shortest distance between an atom of the substrate and one of the film.", "interface_dipole_eV": "How far joining raises the film's levels against the substrate's, from where a common vacuum level puts them."}, "search": ["CoAl₂O₄ ends, before relaxing and in one cell of its face, in AlO₂, Co at 1.1 Å, Al₂O₄ at 2.1 Å (the cut goes through a plane of Al₂O₄, and leaves it partly filled, with AlO₂)", "Bi₂OS₂ ends, before relaxing and in one cell of its face, in S, Bi at 0.4 Å, S at 2.9 Å", "the potential has no spin, and was given Zn in place of Co"], "other_endings": null, "bonding": null, "magnetism": ["bulk CoAl₂O₄ is antiferromagnetic, with 2.6 µB on Co, which came lowest from 2 collinear starts in VASP's r²SCAN before it was relaxed, by 16 meV for each magnetic atom; longer and non-collinear orders weren't tried, and the real crystal's may differ", "in our DFT code's spheres, which differ from VASP's, its magnetic atoms nearest the interface have 2.4 µB on Co, against 2.4 µB on Co at the bare face; inside the slab they have 2.4 µB on Co", "CoAl₂O₄'s cells are counted as magnetic ones, and its slab's moments needn't cancel", "with spins started as in the bulk, the joined cell has 3.0 µB, and its parts 3.0"], "moments_of_the_structures_atoms_bohr_magnetons": [0.11, 0.0, 0.01, 2.35, -0.05, -0.06, -0.0, -0.0, 0.05, 0.07, -2.4, 0.06, 0.05, 0.0, 0.0, -0.06, -0.06, 2.42, -0.06, -0.06, 0.0, 0.0, 0.06, 0.06, -2.42, 0.06, 0.06, 0.0, 0.0, -0.06, -0.06, 2.42, -0.06, -0.06, -0.0, 0.0, 0.06, 0.06, -2.42, 0.06, 0.06, 0.0, 0.0, -0.06, -0.06, 2.43, -0.06, -0.06, 0.0, -0.0, 0.05, 0.06, -2.39, 0.06, 0.06, -0.0, -0.0, -0.05, -0.07, 2.36, -0.0, 0.0, 0.08, 0.0, -0.0, -0.0, -0.0, 0.0, 0.0, -0.0, 0.0, 0.0, 0.0, 0.0, 0.0, 0.0, 0.0, 0.0, 0.0, 0.0, 0.01, -0.0, 0.01, -0.0, -0.0, 0.0, 0.0, 0.0, 0.0, -0.0, 0.0, 0.0, 0.0, 0.0, 0.0, 0.0, -0.0, 0.0, 0.0, 0.0, 0.01, 0.0, 0.02], "structure": {"cell_A": [[5.705, 0.0, 0.0], [0.0, 5.705, 0.0], [0.0, 0.0, 57.6]], "symbols": "O Al O Co O O Al Al O O Co O O Al Al O O Co O O Al Al O O Co O O Al Al O O Co O O Al Al O O Co O O Al Al O O Co O O Al Al O O Co O O Al Al O O Co O Al O S Bi S Bi O O Bi S Bi S S Bi S Bi O O Bi S Bi S S Bi S Bi O O Bi S Bi S S Bi S Bi O O Bi S Bi S", "substrate_atoms": 63, "positions_from_the_learned_potential_A": [[1.22, 5.29, 6.51], [5.59, 4.46, 7.09], [4.21, 3.5, 7.0], [2.37, 5.66, 7.9], [0.08, 4.18, 8.87], [5.66, 1.71, 8.81], [1.32, 2.84, 9.15], [4.19, 2.88, 8.73], [2.76, 1.58, 8.93], [2.74, 4.11, 9.09], [5.69, 0.15, 9.93], [4.08, 2.84, 10.79], [1.58, 2.82, 10.94], [2.86, 4.28, 10.95], [2.87, 1.42, 10.96], [1.58, 0.01, 11.06], [4.12, 0.0, 11.05], [5.63, 2.85, 11.97], [2.85, 1.26, 12.85], [2.85, 4.44, 12.85], [4.28, 5.7, 12.97], [1.43, 5.7, 12.97], [0.0, 4.44, 13.08], [0.0, 1.26, 13.08], [2.85, 2.85, 13.98], [1.26, 5.7, 14.87], [4.44, 5.7, 14.87], [-0.0, 1.43, 14.98], [-0.0, 4.28, 14.98], [4.44, 2.85, 15.1], [1.26, 2.85, 15.1], [2.85, 5.7, 15.99], [5.7, 4.12, 16.89], [5.7, 1.59, 16.89], [1.43, 2.85, 17.0], [4.28, 2.85, 17.0], [2.85, 1.59, 17.12], [2.85, 4.12, 17.12], [-0.0, 5.7, 18.01], [4.12, 2.85, 18.9], [1.59, 2.85, 18.9], [2.85, 4.28, 19.02], [2.85, 1.43, 19.02], [1.59, 5.7, 19.13], [4.12, 5.7, 19.13], [0.0, 2.79, 20.02], [2.85, 1.27, 20.93], [2.85, 4.44, 20.92], [4.27, 0.0, 21.04], [1.43, 0.01, 21.02], [0.0, 4.44, 21.07], [5.7, 1.23, 21.18], [2.77, 2.86, 22.05], [1.27, 5.63, 22.99], [4.44, 5.61, 22.94], [0.05, 1.38, 23.16], [0.03, 4.19, 22.88], [4.41, 2.88, 23.15], [1.17, 2.82, 23.08], [2.86, 5.48, 24.11], [5.36, 1.41, 24.96], [4.11, 2.67, 24.91], [2.97, 3.95, 25.2], [4.0, 5.17, 51.09], [3.81, 2.35, 50.82], [3.89, 2.34, 48.34], [3.91, 5.21, 47.04], [5.32, 3.77, 45.82], [2.47, 3.77, 45.82], [3.9, 2.34, 44.59], [3.89, 5.2, 43.27], [3.89, 5.2, 40.77], [3.91, 2.34, 40.46], [3.9, 5.19, 37.45], [3.88, 2.35, 37.14], [3.89, 2.34, 34.65], [3.91, 5.21, 33.33], [5.32, 3.77, 32.1], [2.47, 3.77, 32.1], [3.9, 2.34, 30.87], [3.93, 5.28, 29.36], [5.2, 0.73, 27.21], [5.65, 4.05, 26.26], [1.15, 2.32, 51.09], [0.96, 5.2, 50.82], [1.04, 5.19, 48.34], [1.05, 2.35, 47.04], [2.47, 0.92, 45.82], [5.32, 0.92, 45.82], [1.05, 5.2, 44.59], [1.04, 2.35, 43.27], [1.03, 2.35, 40.77], [1.06, 5.19, 40.46], [1.05, 2.33, 37.45], [1.03, 5.2, 37.14], [1.04, 5.2, 34.65], [1.05, 2.35, 33.33], [2.47, 0.92, 32.1], [5.32, 0.92, 32.1], [1.05, 5.2, 30.87], [1.08, 2.33, 29.42], [2.28, 3.66, 27.37], [2.7, 1.17, 26.2]], "relaxed_positions_A": [[1.22, 5.29, 6.51], [5.59, 4.46, 7.09], [4.21, 3.5, 7.0], [2.37, 5.66, 7.9], [0.08, 4.18, 8.87], [5.66, 1.71, 8.81], [1.32, 2.84, 9.15], [4.19, 2.88, 8.73], [2.76, 1.58, 8.93], [2.74, 4.11, 9.09], [5.69, 0.15, 9.93], [4.08, 2.84, 10.79], [1.58, 2.82, 10.94], [2.86, 4.28, 10.95], [2.87, 1.42, 10.96], [1.58, 0.01, 11.06], [4.12, 0.0, 11.05], [5.63, 2.85, 11.97], [2.85, 1.26, 12.85], [2.85, 4.44, 12.85], [4.28, 5.7, 12.97], [1.43, 5.7, 12.97], [0.0, 4.44, 13.08], [0.0, 1.26, 13.08], [2.85, 2.85, 13.98], [1.26, 5.7, 14.87], [4.44, 5.7, 14.87], [0.0, 1.43, 14.98], [0.0, 4.28, 14.98], [4.44, 2.85, 15.1], [1.26, 2.85, 15.1], [2.85, 5.7, 15.99], [5.7, 4.12, 16.89], [5.7, 1.59, 16.89], [1.43, 2.85, 17.0], [4.28, 2.85, 17.0], [2.85, 1.59, 17.12], [2.85, 4.12, 17.12], [0.0, 5.7, 18.01], [4.12, 2.85, 18.9], [1.59, 2.85, 18.9], [2.85, 4.28, 19.02], [2.85, 1.43, 19.02], [1.59, 5.7, 19.13], [4.12, 5.7, 19.13], [0.0, 2.79, 20.03], [2.85, 1.26, 20.93], [2.85, 4.44, 20.92], [4.27, -0.0, 21.04], [1.43, 0.01, 21.03], [0.0, 4.44, 21.08], [5.7, 1.22, 21.19], [2.77, 2.86, 22.07], [1.28, 5.63, 22.99], [4.44, 5.61, 22.96], [0.05, 1.37, 23.17], [0.03, 4.19, 22.88], [4.43, 2.86, 23.15], [1.17, 2.82, 23.09], [2.85, 5.51, 24.15], [5.37, 1.42, 24.98], [4.09, 2.65, 24.89], [3.0, 3.96, 25.2], [4.0, 5.17, 51.1], [3.8, 2.35, 50.84], [3.89, 2.34, 48.36], [3.9, 5.2, 47.06], [5.32, 3.77, 45.83], [2.46, 3.77, 45.84], [3.89, 2.34, 44.61], [3.89, 5.2, 43.29], [3.88, 5.2, 40.79], [3.9, 2.34, 40.48], [3.9, 5.18, 37.47], [3.88, 2.35, 37.16], [3.89, 2.34, 34.66], [3.9, 5.2, 33.34], [5.32, 3.77, 32.12], [2.46, 3.77, 32.12], [3.89, 2.34, 30.89], [3.92, 5.29, 29.37], [5.2, 0.73, 27.2], [5.66, 4.07, 26.25], [1.14, 2.32, 51.1], [0.95, 5.2, 50.84], [1.03, 5.19, 48.36], [1.05, 2.35, 47.06], [2.47, 0.92, 45.83], [5.32, 0.92, 45.84], [1.04, 5.19, 44.61], [1.04, 2.34, 43.29], [1.03, 2.35, 40.79], [1.05, 5.19, 40.48], [1.05, 2.33, 37.47], [1.03, 5.2, 37.16], [1.03, 5.19, 34.66], [1.05, 2.35, 33.34], [2.47, 0.92, 32.12], [5.32, 0.92, 32.12], [1.04, 5.19, 30.89], [1.09, 2.35, 29.44], [2.29, 3.64, 27.38], [2.7, 1.14, 26.17]], "largest_force_eV_per_A": 0.037}, "notes_on_the_results": {"warnings": ["CoAl₂O₄'s bare levels, and so the dipole, are those of its partly filled plane, and may be far from a real surface's. So may the line-up, where the crystals hardly bond.", "The joined cell has rearranged, moving an atom of S in Bi₂OS₂ by 2.5 Å, and another search could end elsewhere.", "Alone, the slab of CoAl₂O₄ has rearranged, moving an atom of O by 1.2 Å. Its bare levels are that slab's, and the work is measured against it.", "The method joins the film to the table's slab again only where under 0.5 J/m² of work is left, so this joined cell is the search's own, and may not be the lowest. A lower one would have a higher work, and could have another line-up and dipole.", "The comparison with measurements had each search's own bare slabs and joined cell, so it doesn't test a work that is found this way.", "The comparison with measurements had no search of the whole zone, and took every spin–orbit shift from r²SCAN, so it doesn't test how the edges of Bi₂OS₂ are found here."], "why_null": "Values of bare_ionisation_energy_eV, bare_electron_affinity_eV, work_of_separation_J_per_m2, interface_dipole_eV, valence_offset_eV, conduction_offset_eV, shortest_distance_across_A, alignment, other_endings and bonding that aren't known to be sound are left out."}, "run_times": ["structure search with the learned potential PET-MAD and D3 (103 atoms): 308 s on 16 vCPUs (AMD EPYC).", "r²SCAN+rVV10 potentials and edges of a bulk crystal in our DFT code, 2 runs (10 to 14 atoms): 5 to 10 s each on 16 vCPUs (AMD EPYC).", "HSE06 band edges of a bulk crystal in our DFT code, 2 runs (10 to 14 atoms): 9 to 35 s each on 16 vCPUs (AMD EPYC).", "r²SCAN+rVV10 relaxation of a slab in our DFT code, 5 runs (40 to 103 atoms): 104 to 1,093 s each on 16 vCPUs (AMD EPYC, Intel Xeon).", "r²SCAN+rVV10 single point of a slab in our DFT code, 5 runs (40 to 103 atoms): 15 to 479 s each on 16 vCPUs (AMD EPYC, Intel Xeon).", "r²SCAN+rVV10 single point of the table's slab in our DFT code (63 atoms): 61 s on 16 vCPUs (AMD EPYC).", "HSE06 band edges of CoAl₂O₄, at listed points and over the zone, in our DFT code (14 atoms): 37 s on 16 vCPUs (AMD EPYC).", "HSE06 band edges of Bi₂OS₂, at listed points and over the zone, in our DFT code (10 atoms): 23 s on 16 vCPUs (Intel Xeon).", "HSE06 band edges of Bi₂OS₂ over the zone, without and with spin–orbit coupling, each started from r²SCAN, in our DFT code (10 atoms): 63 s on 16 vCPUs (Intel Xeon)."]}